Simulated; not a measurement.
{"title": "Ordered monolayers of R–COOH (R = 11-aminoundecyl) on bare Ta(110)", "method": "Plane-wave PAW DFT in VASP 6.6.1, at 0 K with no vibrations. rev-vdW-DF2 relaxed the structures, and r²SCAN+rVV10, optB88-vdW and BEEF-vdW are single points on those. The three vdW-DFs use VASP's recommended PAW datasets at 500 eV, and r²SCAN+rVV10 harder ones at 600 eV. The single points have real-space projectors, a dipole correction and on a metal a finer mesh of k-points than the relaxations. Smearing is Gaussian, of 0.15 eV on a metal and otherwise 0.03, and energies are extrapolated to none. At each density, rigid molecules with extended chains were packed from random starts, the learned potential PET-MAD-S with D3 relaxed and varied the best of those, and DFT relaxed the lowest few. The free molecule is the lowest of up to four conformers, with its chain extended. A second search on the potential began from the lowest arrangements of the heads and their protons that it had found with ethyl tails.", "known_errors": "This kind of calculation missed our marks against measured monolayers, each of which was compared at its measured density, or else at the one with the lowest energy per molecule. For 33 layers the change of work function was off by 0.5 to 0.6 eV (69 to 87%, by the functional), mostly too negative, which is about as poor as guessing one value. Only 8 of those were measured from a clean face, and there rev-vdW-DF2 was off by 0.4 eV (56%). The tilts of 22 were off by 23° (109%), mostly too large. The thicknesses of 13 were off by 18%, and the densities of 18 by 19%, both mostly too small. The energies are unchecked. A second, harder search of 55 random layers found a packing over 0.1 eV lower for 3 of them, by up to 0.3 eV (16%). It moved their changes of work function, which depend strongly on the packing, by about 0.14 eV (12%) on average, and by up to 1.6 eV. Finer k-points moved 16 layers' energies by at most 0.02 eV (0.3% on average). The layer is a perfect crystal with at most three molecules in its cell, on a flat face. So small a cell can space the heads unevenly, which overstates a layer's crowding. A real layer has disordered chains, domains and pinholes, and may rebuild the face, as thiolates do on Cu, Ag and Au by binding adatoms. The search started from the stated form of the head, with acidic protons free to move, so another form may be lower. No barrier to forming the layer, or to its falling apart, was calculated. The energies leave out the entropy that a gas loses on binding, and any solvent, so they don't by themselves say which density forms. ", "face": {"name": "bare Ta(110)", "made": "The slab was cut from the bulk crystal, with 4 atomic layers. The lowest 2 are held at the bulk's places. It keeps the lattice constants of r²SCAN+rVV10, and was relaxed again in each layer's own cell."}, "molecule": {"formula": "C₁₂H₂₅NO₂", "smiles": "OC(=O)CCCCCCCCCCCN", "R": "11-aminoundecyl"}, "equation": "R–COOH → RCOO* + ½ H₂", "notation": "* marks what is on the face, and a negative energy is downhill from the clean face and the gas. A tilt is from the face's normal, and the thickness runs from the clean face's highest atom to each molecule's highest, both other than H, and is averaged over the cell's molecules. The change of work function is that of the vacuum level over the face, against that under the slab.", "layers": [{"molecules_per_nm²": 5.21, "area_per_molecule_Å²": 19.2, "molecules_in_the_cell": 2, "k_points": "5×9", "energy_of_the_equation_per_molecule_eV": {"rev-vdW-DF2": -4.1, "r²SCAN+rVV10": -4.44, "optB88-vdW": -4.49, "BEEF-vdW": -3.46}, "energy_per_area_in_rev-vdW-DF2_eV_per_nm²": -21.4, "change_of_work_function_eV": {"rev-vdW-DF2": -1.56, "r²SCAN+rVV10": -1.72, "optB88-vdW": -1.47, "BEEF-vdW": -1.43}, "work_function_of_the_clean_slab_eV": {"rev-vdW-DF2": 5.02, "r²SCAN+rVV10": 5.0, "optB88-vdW": 4.99, "BEEF-vdW": 5.01}, "tilt_of_each_tail_degrees": [8, 8], "thickness_Å": 17.0, "gauche_bonds_within_the_cell's_tails": 0, "each_molecule's_bonds_to_the_face_Å": ["O–Ta 2.11, O–Ta 2.16, O–Ta 2.21, O–Ta 2.26, C–Ta 2.31, C–Ta 2.49, C–Ta 2.98", "O–Ta 2.12, O–Ta 2.17, O–Ta 2.20, O–Ta 2.21, O–Ta 2.24, C–Ta 2.36, C–Ta 2.39, C–Ta 2.67, O–Ta 2.83"], "packings_relaxed_with_the_potential": 236, "DFT's_other_packings_above_it_eV_per_molecule": [0.04, 0.14, 0.14, 0.32, 0.32], "notes_on_the_results": {"doubts": ["A carboxylate has bent over, and binds through its carbon too, with two single C–O bonds. Its dipole is unlike the upright form's."]}}, {"molecules_per_nm²": 4.35, "area_per_molecule_Å²": 23.0, "molecules_in_the_cell": 1, "k_points": "8×10", "energy_of_the_equation_per_molecule_eV": {"rev-vdW-DF2": -4.25, "r²SCAN+rVV10": -4.66, "optB88-vdW": -4.65, "BEEF-vdW": -3.61}, "energy_per_area_in_rev-vdW-DF2_eV_per_nm²": -18.5, "change_of_work_function_eV": {"rev-vdW-DF2": -2.38, "r²SCAN+rVV10": -2.57, "optB88-vdW": -2.31, "BEEF-vdW": -2.26}, "work_function_of_the_clean_slab_eV": {"rev-vdW-DF2": 4.98, "r²SCAN+rVV10": 5.01, "optB88-vdW": 4.99, "BEEF-vdW": 5.01}, "tilt_of_each_tail_degrees": [37], "thickness_Å": 13.8, "gauche_bonds_within_the_cell's_tails": 0, "each_molecule's_bonds_to_the_face_Å": ["O–Ta 2.13, O–Ta 2.16, O–Ta 2.21, O–Ta 2.22, O–Ta 2.34, C–Ta 2.37, C–Ta 2.41, C–Ta 2.73, O–Ta 2.85"], "packings_relaxed_with_the_potential": 228, "DFT's_other_packings_above_it_eV_per_molecule": [0.1, 0.12], "notes_on_the_results": {"doubts": ["A carboxylate has bent over, and binds through its carbon too, with two single C–O bonds. Its dipole is unlike the upright form's."]}}, {"molecules_per_nm²": 3.72, "area_per_molecule_Å²": 26.8, "molecules_in_the_cell": 2, "k_points": "4×8", "energy_of_the_equation_per_molecule_eV": {"rev-vdW-DF2": -4.44, "r²SCAN+rVV10": -4.85, "optB88-vdW": -4.85, "BEEF-vdW": -3.71}, "energy_per_area_in_rev-vdW-DF2_eV_per_nm²": -16.5, "change_of_work_function_eV": {"rev-vdW-DF2": -1.33, "r²SCAN+rVV10": -1.51, "optB88-vdW": -1.28, "BEEF-vdW": -1.24}, "work_function_of_the_clean_slab_eV": {"rev-vdW-DF2": 5.06, "r²SCAN+rVV10": 5.01, "optB88-vdW": 4.99, "BEEF-vdW": 5.01}, "tilt_of_each_tail_degrees": [49, 51], "thickness_Å": 11.8, "gauche_bonds_within_the_cell's_tails": 0, "each_molecule's_bonds_to_the_face_Å": ["O–Ta 2.10, O–Ta 2.20, O–Ta 2.21, O–Ta 2.26, O–Ta 2.26, C–Ta 2.34, C–Ta 2.42, C–Ta 2.73", "O–Ta 2.12, O–Ta 2.12, O–Ta 2.15, O–Ta 2.18, C–Ta 2.33, C–Ta 2.49, C–Ta 2.94"], "packings_relaxed_with_the_potential": 238, "notes_on_the_results": {"doubts": ["A carboxylate has bent over, and binds through its carbon too, with two single C–O bonds. Its dipole is unlike the upright form's."]}}], "between_the_densities": {"molecules_per_nm²_with_the_lowest_energy_per_molecule": {"rev-vdW-DF2": 3.72, "r²SCAN+rVV10": 3.72, "optB88-vdW": 3.72, "BEEF-vdW": 3.72}, "one_density_is_within_0.05_eV_of_the_lowest_in_every_method": true, "energy_of_each_added_molecule_eV": {"from 3.72 to 4.35 per nm²": {"rev-vdW-DF2": -3.1, "r²SCAN+rVV10": -3.5, "optB88-vdW": -3.5, "BEEF-vdW": -3.0}, "from 4.35 to 5.21 per nm²": {"rev-vdW-DF2": -3.3, "r²SCAN+rVV10": -3.4, "optB88-vdW": -3.7, "BEEF-vdW": -2.7}}, "note": "An added molecule's energy is a small difference between two layers, which magnifies their errors several times."}, "structure_of_one_layer": {"molecules_per_nm²": 4.35, "cell_Å": [[4.754, 2.689, 0.0], [-3.803, 2.689, 0.0], [0.0, 0.0, 42.0]], "atoms_Å": ["Ta 0.95 1.34 1.00 held", "Ta 1.90 2.69 3.33 held", "Ta -1.89 1.33 5.67", "Ta -0.91 2.71 7.96", "Ta 0.00 4.03 1.00 held", "Ta 0.00 0.00 3.33 held", "Ta 0.96 1.34 5.67", "Ta 1.84 2.63 8.01", "Ta -1.90 1.34 1.00 held", "Ta -0.95 2.69 3.33 held", "Ta 0.01 4.01 5.61", "Ta -0.03 -0.08 7.89", "O -0.80 1.20 9.45", "C 0.43 1.86 9.76", "O 1.47 0.92 9.38", "C 0.45 2.27 11.21", "C 1.63 3.11 11.68", "C 1.43 3.54 13.14", "C 2.55 4.40 13.71", "C 2.30 4.82 15.16", "C 3.41 5.68 15.75", "C 3.15 6.09 17.20", "C 4.25 6.96 17.80", "C 4.01 7.34 19.27", "C 5.07 8.29 19.82", "C 4.85 8.66 21.28", "N 5.83 9.67 21.71", "H 0.37 1.34 11.82", "H -0.49 2.83 11.36", "H 2.58 2.55 11.57", "H 1.73 4.01 11.03", "H 0.47 4.10 13.22", "H 1.30 2.64 13.77", "H 3.51 3.84 13.65", "H 2.69 5.30 13.08", "H 1.34 5.38 15.21", "H 2.16 3.92 15.78", "H 3.55 6.59 15.13", "H 4.37 5.13 15.70", "H 2.18 6.64 17.26", "H 3.02 5.18 17.82", "H 5.22 6.43 17.72", "H 4.36 7.89 17.20", "H 3.01 7.81 19.36", "H 3.99 6.42 19.88", "H 5.10 9.21 19.22", "H 6.07 7.82 19.72", "H 3.84 9.09 21.40", "H 4.87 7.72 21.89", "H 5.75 9.84 22.72", "H 6.78 9.33 21.55"]}, "run_times": ["rev-vdW-DF2 relaxation of a molecule in VASP, with the learned potential PET-MAD-S choosing the steps, 4 runs (40 atoms): 413 to 710 s each on 32 vCPUs (AMD EPYC).", "single points of a molecule in VASP, in rev-vdW-DF2, optB88-vdW, BEEF-vdW (40 atoms): 403 s on 32 vCPUs (AMD EPYC).", "single points of a molecule in VASP, in r²SCAN+rVV10 (40 atoms): 437 s on 32 vCPUs (AMD EPYC).", "rev-vdW-DF2 relaxation of a molecule in VASP, with the learned potential PET-MAD-S choosing the steps (2 atoms): 160 s on 8 vCPUs (AMD EPYC).", "single points of a molecule in VASP, in rev-vdW-DF2, optB88-vdW, BEEF-vdW (2 atoms): 206 s on 8 vCPUs (AMD EPYC).", "single points of a molecule in VASP, in r²SCAN+rVV10 (2 atoms): 183 s on 8 vCPUs (AMD EPYC).", "search over packings with the learned potential PET-MAD-S and D3, 12 runs (40 to 106 atoms): 193 to 1,328 s each on 32 vCPUs (AMD EPYC, Intel Xeon).", "rev-vdW-DF2 relaxation in VASP, with the learned potential PET-MAD-S choosing the steps, 14 runs (51 to 106 atoms): 852 to 6,368 s each on 32 vCPUs (AMD EPYC, Intel Xeon).", "rev-vdW-DF2 relaxation in VASP, with the learned potential PET-MAD-S choosing the steps, 7 runs (12 to 28 atoms): 560 to 2,359 s each on 16 vCPUs (AMD EPYC).", "single points in VASP, in rev-vdW-DF2, optB88-vdW, BEEF-vdW, 3 runs (51 to 106 atoms): 1,977 to 3,907 s each on 32 vCPUs (AMD EPYC, Intel Xeon).", "single points in VASP, in r²SCAN+rVV10, 6 runs (12 to 106 atoms): 1,722 to 7,818 s each on 32 vCPUs (AMD EPYC, Intel Xeon).", "single points in VASP, in rev-vdW-DF2, with spin, 3 runs (51 to 106 atoms): 896 to 1,784 s each on 32 vCPUs (AMD EPYC, Intel Xeon).", "single points in VASP, in rev-vdW-DF2, optB88-vdW, BEEF-vdW, 3 runs (12 to 28 atoms): 1,809 to 4,039 s each on 16 vCPUs (AMD EPYC).", "search over packings with the learned potential PET-MAD-S and D3, 6 runs (22 to 51 atoms): 88 to 422 s each on 16 vCPUs (AMD EPYC, Intel Xeon)."]}